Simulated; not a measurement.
{"step": "CH3CH(CH3)OH* → CH3CH(CH3)O* + H*", "face": "C54-TiSi₂(131)", "method": "r²SCAN+rVV10 single points in two plane-wave PAW programs, our DFT code and VASP 6.6.1 (at 600 eV, mostly on its GW or hard potentials, with real-space projectors and from a rough start in RPBE), on a saddle and the minima on its two sides, as rev-vdW-DF2 made them from a learned potential's path. They share the slab of 72 atoms, the k-mesh and the smearing. Both values are without spin, so that they can be compared. rev-vdW-DF2 found no moment at the saddle, though r²SCAN may have a lower, magnetic state. The minima needn't be the lowest states of the reactants and products, and a star marks what is adsorbed. This tests the programs, and says nothing of the functional's own error.", "bonded": {"before": "O to 1 Ti", "top": "O to 1 Ti; H to 1 Si", "after": "O to 1 Ti; H to 1 Si and 1 Ti"}, "top_above_the_minimum_before_it_eV": {"our DFT code": 0.499, "VASP": 0.497, "difference": "0.002 eV, 0.4% of their mean size"}, "top_above_the_minimum_after_it_eV": {"our DFT code": 1.296, "VASP": 1.295, "difference": "0.001 eV, 0.1% of their mean size"}, "run_times": ["r²SCAN+rVV10 single point on a slab in our DFT code, with a search for lower electronic states, 3 runs (84 atoms): 307 to 351 s each on 16 vCPUs (Intel Xeon)."]}